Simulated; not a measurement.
{"material": "P6₃/mmc Co(0001) on P6₃/mmc MoTe₂(0001)", "family": "metals on semiconductors and insulators", "design": {"substrate": "MoTe2", "film": "Co", "fit": 1}, "method": "One abrupt interface between two stoichiometric slabs in vacuum, at 0 K, with the film strained to the substrate. Indices are on the axes of each space group's standard setting. Each crystal was relaxed beforehand in r²SCAN+rVV10 in VASP. The learned potential PET-MAD ranked its faces and endings, and with D3 chose the arrangement, and but for magnetic metals and some other magnets set the film's thinning and inner displacements and each slab's far face, which DFT holds as they are. r²SCAN+rVV10 in our DFT code (PAW, 480 eV, dipole correction) relaxed up to 6 Å on each side of the interface, and the same atoms of each slab alone, for up to three pairs of endings. The values are those of the pair with the highest work of separation less the cost of its two cuts, which is the potential's less what the bare slabs gain in DFT. Band edges are those of the unstrained bulk crystals in HSE06, plus any spin–orbit shift from r²SCAN in VASP, lined up by the atoms' potentials in each slab's middle, and followed to the interface along any field there.", "check_against_measurements": {"summary": "The barriers were compared with published measurements on 249 pairs, whatever face was measured and with a pair's two barriers related by its measured gap, and were 0.45 eV off for electrons and 0.53 for holes (root mean square), with the largest misses on wide gaps. Their differences between two substrates under one metal beat predicting none, though for electrons only narrowly without the gaps of over 5 eV, but those between two metals on one substrate didn't: they were 0.44 eV off against 0.38, though 70% of those measured at 0.2 eV or more had the right sign. The works were compared with those of 62 pairs, mostly from liquid drops on ceramics or glass and then raised by 28% (the median by which the solid metals' calculated surface energies exceed their liquids' measured surface tensions), and were 0.76 J/m² too high on average, most of all on nitrides, SiC and diamond, and their differences were worse than predicting none (1.04 against 0.54 J/m²). The dipole is unchecked. Where two metals' barriers were calculated to differ by 0.65 eV or more, the measured difference was typically a third of that, so a ranking of metals is the calculation's, and may not hold in real contacts. The 25 electron barriers that were calculated at 0.6 eV or less, with 1.5 eV or more for holes, were 0.5 eV too low on average. About a fifth of the library was added after this comparison: most of its magnets, ordered alloys and semimetals, every crystal of over 24 atoms, and those with Pr, Nd or a noble gas. Eleven electron barriers with those metals, seven of them Cr's, were then 0.77 eV off, or 0.43 without Cr on BN, which was 2.2 eV too low. Three more were stopped unfinished.", "properties": {"electron barrier": {"bar": "missed, with an error in a change of substrate of 0.63 eV, against a bar of 0.40 and 1.31 for predicting no change", "least_change_taken_as_resolved": "0.65 eV"}, "hole barrier": {"bar": "missed, with an error in a change of substrate of 0.80 eV, against a bar of 0.40 and 1.71 for predicting no change", "least_change_taken_as_resolved": "0.8 eV"}}, "failed": {"a barrier's change between two metals on one substrate": "an error of 0.44 eV, against a bar of 0.40 and 0.38 for predicting no change", "work of separation": "an error in a change of 1.04 J/m², against a bar of 0.45 and 0.54 for predicting no change"}}, "known_limit": "Against measurements of liquid metals on crystals with a gap, this method's works of separation did worse than predicting no change. They are those of ideal, clean faces, and can be many times the measured ones, above all on diamond, SiC and nitrides.", "warnings": ["Nothing tests how far the two crystals would react in time, or whether this interface could be grown. Other faces, endings or oxygen contents can give very different values."], "substrate": {"formula": "MoTe2", "space_group": "P6_3/mmc", "lattice_lengths_A": [3.546, 3.546, 14.239], "face": "(0001)", "cells_in_the_ending": 1, "outer_planes_before_relaxing": "Te, Mo at 1.8 Å", "on_the_relaxed_bare_face": "each element's outermost atom lies at a depth of 0.0 Å for Te and 1.8 Å for Mo", "hse06_gap_eV": 1.21, "r2scan_rvv10_gap_without_spin_orbit_coupling_eV": 0.9, "spin_orbit_coupling_included": true, "bare_ionisation_energy_eV": 5.14, "bare_electron_affinity_eV": 3.93}, "film": {"formula": "Co", "space_group": "P6_3/mmc", "lattice_lengths_A": [2.466, 2.466, 4.003], "face": "(0001)", "cells_in_the_ending": 1, "outer_planes_before_relaxing": "Co, Co at 2.0 Å", "note": "The lattice lengths are the unstrained crystal's, and the bare levels the strained film's.", "bare_work_function_eV": 5.26}, "fit": "9 cells of Co(0001) on 4 of MoTe₂(0001), with [1-210] along [11-20], in 43.6 Å² and 102 atoms; the film is strained by −4.2% and −4.2% in the plane and +4.6% along its normal", "values": {"electron_barrier_eV": 0.42, "hole_barrier_eV": 0.79, "work_of_separation_J_per_m2": 1.19, "shortest_distance_across_A": 2.51, "interface_dipole_eV": 0.92}, "standard_errors": {}, "definitions": {"electron_barrier_eV": "The substrate's conduction edge less the Fermi level.", "hole_barrier_eV": "The Fermi level less the substrate's valence edge.", "work_of_separation_J_per_m2": "The energy to part the interface into two relaxed slabs, with the film still strained.", "shortest_distance_across_A": "The shortest distance between an atom of the substrate and one of the film.", "interface_dipole_eV": "How far joining raises the film's levels against the substrate's, from where a common vacuum level puts them."}, "search": ["the learned potential PET-MAD, with D3's dispersion, relaxed 32 placings, and has a work of separation of 1.89 J/m² for this one", "MoTe₂ ends, before relaxing and in one cell of its face, in Te, Mo at 1.8 Å", "Co ends, before relaxing and in one cell of its face, in Co, Co at 2.0 Å", "the potential has no spin, and was given Ni in place of Co", "in the search, ferromagnetic Co kept its bulk's structure throughout"], "other_endings": [], "bonding": "shortest distance across 2.51 Å (Co–Te, the film's atom first); contacts within 1.17 times their covalent radii and 0.7 Å of both atoms' shortest: Co–Te 16.1 per nm² at 2.51–2.77 Å", "structure": {"cell_A": [[7.092, 0.0, 0.0], [-3.546, 6.142, 0.0], [0.0, 0.0, 51.2]], "symbols": "Te Mo Te Te Mo Te Te Mo Te Te Mo Te Te Mo Te Te Mo Te Te Mo Te Te Mo Te Te Mo Te Te Mo Te Te Mo Te Te Mo Te Te Mo Te Te Mo Te Te Mo Te Te Mo Te Co Co Co Co Co Co Co Co Co Co Co Co Co Co Co Co Co Co Co Co Co Co Co Co Co Co Co Co Co Co Co Co Co Co Co Co Co Co Co Co Co Co Co Co Co Co Co Co Co Co Co Co Co Co", "substrate_atoms": 48, "positions_from_the_learned_potential_A": [[1.77, 1.02, 6.8], [-0.01, 2.05, 8.59], [1.77, 1.02, 10.38], [0.0, 2.05, 13.86], [1.77, 1.02, 15.66], [0.0, 2.05, 17.45], [1.77, 1.02, 20.98], [0.0, 2.05, 22.78], [1.77, 1.02, 24.57], [-0.03, 2.06, 28.05], [1.74, 1.04, 29.85], [-0.03, 2.05, 31.68], [-0.0, 4.09, 6.8], [-1.78, 5.12, 8.59], [-0.01, 4.09, 10.38], [-1.77, 5.12, 13.86], [0.0, 4.09, 15.66], [-1.77, 5.12, 17.45], [0.0, 4.09, 20.98], [-1.77, 5.12, 22.78], [0.0, 4.09, 24.57], [-1.8, 5.14, 28.04], [-0.08, 4.08, 29.83], [-1.81, 5.14, 31.69], [5.31, 1.02, 6.8], [3.54, 2.05, 8.59], [5.31, 1.02, 10.38], [3.55, 2.05, 13.86], [5.32, 1.02, 15.66], [3.55, 2.05, 17.45], [5.32, 1.02, 20.98], [3.55, 2.05, 22.78], [5.32, 1.02, 24.57], [3.51, 2.06, 28.04], [5.28, 1.09, 29.83], [3.5, 2.06, 31.69], [3.54, 4.09, 6.8], [1.77, 5.12, 8.59], [3.54, 4.09, 10.38], [1.77, 5.12, 13.86], [3.55, 4.09, 15.66], [1.77, 5.12, 17.45], [3.55, 4.09, 20.98], [1.77, 5.12, 22.78], [3.55, 4.09, 24.57], [1.74, 5.13, 28.09], [3.56, 4.08, 29.83], [1.74, 5.13, 31.54], [-0.66, 2.37, 44.4], [6.43, 1.01, 42.31], [-0.66, 2.37, 40.22], [6.43, 1.01, 38.12], [-0.66, 2.37, 36.03], [6.43, 1.01, 33.94], [0.52, 4.42, 44.4], [0.52, 3.06, 42.31], [0.52, 4.42, 40.22], [0.52, 3.06, 38.12], [0.52, 4.42, 36.03], [0.52, 3.06, 33.94], [5.25, 0.33, 44.4], [1.71, 5.1, 42.31], [5.25, 0.33, 40.22], [1.71, 5.1, 38.12], [5.25, 0.33, 36.03], [1.71, 5.1, 33.94], [1.71, 2.37, 44.4], [1.71, 1.01, 42.31], [1.71, 2.37, 40.22], [1.71, 1.01, 38.12], [1.71, 2.37, 36.03], [1.71, 1.01, 33.94], [2.89, 4.42, 44.4], [2.89, 3.06, 42.31], [2.89, 4.42, 40.22], [2.89, 3.06, 38.12], [2.89, 4.42, 36.03], [2.89, 3.06, 33.94], [0.52, 0.33, 44.4], [4.07, 5.1, 42.31], [0.52, 0.33, 40.22], [4.07, 5.1, 38.12], [0.52, 0.33, 36.03], [4.07, 5.1, 33.94], [4.07, 2.37, 44.4], [4.07, 1.01, 42.31], [4.07, 2.37, 40.22], [4.07, 1.01, 38.12], [4.07, 2.37, 36.03], [4.07, 1.01, 33.94], [-1.84, 4.42, 44.4], [5.25, 3.06, 42.31], [-1.84, 4.42, 40.22], [5.25, 3.06, 38.12], [-1.84, 4.42, 36.03], [5.25, 3.06, 33.94], [2.89, 0.33, 44.4], [-0.66, 5.1, 42.31], [2.89, 0.33, 40.22], [-0.66, 5.1, 38.12], [2.89, 0.33, 36.03], [-0.66, 5.1, 33.94]], "relaxed_positions_A": [[1.77, 1.02, 6.8], [-0.01, 2.05, 8.59], [1.77, 1.02, 10.38], [0.0, 2.05, 13.86], [1.77, 1.02, 15.66], [0.0, 2.05, 17.45], [1.77, 1.02, 20.98], [0.0, 2.05, 22.78], [1.77, 1.02, 24.57], [-0.03, 2.06, 27.96], [1.74, 1.04, 29.76], [-0.03, 2.06, 31.57], [-0.0, 4.09, 6.8], [-1.78, 5.12, 8.59], [-0.01, 4.09, 10.38], [-1.77, 5.12, 13.86], [0.0, 4.09, 15.66], [-1.77, 5.12, 17.45], [0.0, 4.09, 20.98], [-1.77, 5.12, 22.78], [0.0, 4.09, 24.57], [-1.8, 5.14, 27.96], [-0.06, 4.09, 29.75], [-1.8, 5.13, 31.57], [5.31, 1.02, 6.8], [3.54, 2.05, 8.59], [5.31, 1.02, 10.38], [3.55, 2.05, 13.86], [5.32, 1.02, 15.66], [3.55, 2.05, 17.45], [5.32, 1.02, 20.98], [3.55, 2.05, 22.78], [5.32, 1.02, 24.57], [3.51, 2.06, 27.96], [5.29, 1.07, 29.75], [3.51, 2.06, 31.58], [3.54, 4.09, 6.8], [1.77, 5.12, 8.59], [3.54, 4.09, 10.38], [1.77, 5.12, 13.86], [3.55, 4.09, 15.66], [1.77, 5.12, 17.45], [3.55, 4.09, 20.98], [1.77, 5.12, 22.78], [3.55, 4.09, 24.57], [1.74, 5.13, 27.99], [3.55, 4.09, 29.75], [1.74, 5.13, 31.5], [-0.66, 2.37, 44.35], [6.44, 1.01, 42.25], [-0.66, 2.37, 40.16], [6.43, 1.01, 38.14], [-0.66, 2.37, 36.06], [6.44, 1.01, 34.06], [0.53, 4.42, 44.35], [0.53, 3.05, 42.25], [0.53, 4.42, 40.16], [0.53, 3.06, 38.14], [0.52, 4.42, 36.03], [0.52, 3.05, 34.05], [5.25, 0.32, 44.35], [1.71, 5.1, 42.25], [5.25, 0.32, 40.16], [1.71, 5.1, 38.14], [5.25, 0.33, 36.03], [1.71, 5.1, 34.0], [1.71, 2.37, 44.35], [1.71, 1.01, 42.25], [1.71, 2.37, 40.16], [1.71, 1.01, 38.14], [1.7, 2.38, 36.05], [1.7, 1.01, 34.11], [2.89, 4.42, 44.35], [2.89, 3.05, 42.25], [2.89, 4.42, 40.16], [2.89, 3.06, 38.14], [2.88, 4.42, 36.03], [2.89, 3.05, 34.05], [0.53, 0.32, 44.35], [4.07, 5.1, 42.25], [0.53, 0.32, 40.16], [4.07, 5.1, 38.14], [0.52, 0.32, 36.05], [4.08, 5.11, 34.05], [4.07, 2.37, 44.35], [4.07, 1.01, 42.25], [4.07, 2.37, 40.16], [4.08, 1.01, 38.14], [4.07, 2.37, 36.06], [4.06, 1.01, 34.05], [-1.84, 4.42, 44.35], [5.25, 3.05, 42.25], [-1.84, 4.42, 40.16], [5.25, 3.05, 38.15], [-1.84, 4.42, 36.06], [5.25, 3.06, 34.13], [2.89, 0.32, 44.35], [-0.66, 5.1, 42.25], [2.89, 0.32, 40.16], [-0.65, 5.1, 38.14], [2.89, 0.32, 36.05], [-0.67, 5.11, 34.05]], "largest_force_eV_per_A": 0.042}, "run_times": ["structure search with the learned potential PET-MAD and D3 (102 atoms): 99 s on 16 vCPUs (AMD EPYC).", "r²SCAN+rVV10 potentials and edges of a bulk crystal in our DFT code (6 atoms): 4 s on 16 vCPUs (AMD EPYC).", "HSE06 band edges of a bulk crystal in our DFT code (6 atoms): 31 s on 16 vCPUs (Intel Xeon).", "r²SCAN+rVV10 relaxation of a slab in our DFT code, 3 runs (48 to 102 atoms): 55 to 2,095 s each on 16 vCPUs (AMD EPYC, Intel Xeon).", "r²SCAN+rVV10 single point of a slab in our DFT code (102 atoms): 618 s on 60 vCPUs (Intel Xeon).", "r²SCAN+rVV10 single point of a slab in our DFT code, 2 runs (48 to 54 atoms): 69 to 244 s each on 16 vCPUs (AMD EPYC)."]}